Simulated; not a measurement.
{"formula": "Ca2SnTe4", "space_group": "Pnma", "property": "Bader charges", "method": {"name": "r²SCAN+rVV10, with Bader's analysis of the density", "program": "our DFT code", "known_error": "In our tests on over 100 crystals, our DFT code's and VASP's mean charges of an element differed by 0.01 e in the median, and by about 0.3 e at most, in perchlorates, where our DFT code's match a calculation with all the electrons."}, "notes": ["A Bader charge is not an oxidation state: in a salt it's usually smaller, and in an alloy it also counts how the atoms share the space.", "Our own script averages the atoms' charges, and gives any maximum of the density on a bond between two like atoms of a non-metal or metalloid to those atoms.", "The values leave out spin–orbit coupling.", "The remaining notes are on the crystal's structure and ground state.", "Without spin–orbit coupling, a narrow gap in r²SCAN+rVV10 of a compound of Sb, Te, Hg or Tl can be too wide as well as too narrow.", "With spin–orbit coupling a gap in r²SCAN+rVV10 is usually too narrow, so it needn't be nearer the real one than the gap without."], "caution": "The crystal's structure or ground state is in some doubt; see the notes after the results.", "values": {"mean_charges_e": {"Ca": 1.48, "Sn": 0.85, "Te": -0.95}, "mean_basin_volumes_Å3": {"Ca": 15.0, "Sn": 25.8, "Te": 51.0}}, "structure": {"cell": {"a": 15.521, "b": 9.131, "c": 7.354}, "sites": [["Ca", "4a", 0, 0, 0], ["Ca", "4c", 0.2314, 0.25, 0.4876], ["Sn", "4c", 0.4104, 0.25, 0.902], ["Te", "4c", 0.0734, 0.25, 0.75], ["Te", "4c", 0.4079, 0.25, 0.2726], ["Te", "8d", 0.1721, 0.5157, 0.2381]], "relaxed_in": "r²SCAN+rVV10", "starting_structure": "a guess, made by putting other elements into another crystal's structure, and relaxing or resizing it with learned potentials"}, "ground_state": {"method": "r²SCAN+rVV10", "program": "our DFT code", "energy_above_hull_meV_per_atom": 62, "magnetic_order": "none"}, "notes_on_the_results": {"notes": ["The remaining notes are on the crystal's structure and ground state.", "The ground state's band edges weren't searched for again with spin–orbit coupling, so its gap with that may be too wide."]}, "run_times": {"this_property": ["Our DFT code, r²SCAN+rVV10 single point with Bader charges (28 atoms, 40 k-points): 47 s on 16 vCPUs (Intel Xeon)."]}}